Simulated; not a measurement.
{"subject": "Segregation of W to the Σ7 (321)[-111] symmetric tilt boundary of Cu (fcc)", "series": ["Guests at the Σ7 (321)[-111] symmetric tilt boundary of Cu (fcc), in which the guest changes", "W at the grain boundaries of Cu (fcc), in which the boundary changes", "W at the Σ7 (321)[-111] symmetric tilt boundary of fcc metals, in which the host changes"], "method": "Plane-wave PAW r²SCAN, at a cutoff of 450 eV, with no spin–orbit coupling, zero-point energy or entropy. The periodic cell has 200 sites and one guest for every 0.96 nm² of the boundary, 9.1 Å from its images. Its size is fixed, and its second boundary, whose atoms are held, is 12.2 Å away. The learned potential PET-MAD proposed forms at the boundary from 30 starts. r²SCAN relaxed 7 of those forms, mostly the likeliest to be lowest. The perfect crystal, in a cell of 108 sites, was searched likewise. The starts had the guest both on sites and in holes, and an atom that it replaces goes to the perfect crystal. A guest beside a vacancy wasn't tried, and a large one may lie lower there. Relaxations ran to 0.015 eV/Å, looser than the program's default, on 4 k-points with a Gaussian smearing of 0.25 eV. Each energy is a single point on 26 k-points, at a smearing of 0.15 eV, with a search for lower electronic states, extrapolated to no smearing. In those the program solves a few k-points and interpolates to the rest, which isn't its default, and the search's trials take a coarser mesh. The other cells' meshes are about as dense. The other methods are such single points on r²SCAN's lowest structures, scaled to their own volume of Cu: PBEsol (360 eV, lengths × 0.9964) and RPBE (360 eV, lengths × 1.0269). Neighbours are an element's atoms up to 1.25 times as far as its nearest. A segregation energy is a form's energy less that of the guest's lowest form in the perfect crystal, so a negative one means that the boundary binds it. Whether the guest would dissolve or precipitate isn't tested.", "known_errors": "In our tests on 14 cases in metals, twice the area moved the lowest segregation energy by 0.04 eV on average (6% of the mean size, and at most 0.20 eV), and the change in the work of separation by 0.05 eV on average (5% of the mean size, and at most 0.39 eV). Harder searches on other potentials found a form over 0.05 eV lower, in the bulk or at the boundary, in none of 40 random cases, and on the faces in 1 of 40.", "lab_check": "This sort missed its lab check, of segregation energies in metals. Differences between guests' enthalpies in one metal were off by 0.43 eV, or 139% of their measured size. The median of three of our higher-energy boundaries stood for a polycrystal. Ours is the lowest site's energy at 0 K, while a measurement is made hot, and averages over many sites.", "clean_boundary": {"method": "r²SCAN", "crystal": "fcc", "sigma": 7, "disorientation_deg": 38.21, "energy_J_m2": 0.951, "excess_volume_A": 0.25, "work_of_separation_J_m2": 2.79, "roomiest_hole_radius_A": 1.97, "roomiest_hole_radius_in_the_bulk_A": 1.79, "repeat_in_coincidence_cells": 1, "found_by": "A search of 1,609 trials on interatomic potentials, ranked by the learned PET-MAD, varied the grains' slide, the boundary's number of atoms and its repeat, at the crystal's composition. r²SCAN relaxed the lowest candidates, and this is the lowest of those that ended soundly, or the simplest that ties with it."}, "in_the_perfect_crystal": [{"form": "in place of Cu", "r²SCAN": {"site_without_the_guest": {"neighbours": "12 Cu at a mean 2.53 Å", "Voronoi_volume_A3": 11.4}, "guest_to_neighbours_A": {"Cu": [2.57, 2.57, 2.57, 2.57, 2.57, 2.57, 2.57, 2.57, 2.57, 2.57, 2.57, 2.57]}, "guest_Voronoi_volume_A3": 12.0, "largest_move_of_the_host_A": 0.04, "guest_Bader_charge_e": 0.57, "guest_Hirshfeld_moment_muB": 0.0}, "PBEsol": {"guest_Hirshfeld_moment_muB": 0.0}, "RPBE": {"guest_Hirshfeld_moment_muB": 0.0}}], "at_the_boundary": [{"form": "in place of Cu, 0.8 Å from the plane (the roomiest site)", "such_places_per_nm2": 4.18, "r²SCAN": {"site_without_the_guest": {"neighbours": "12 Cu at a mean 2.64 Å", "Voronoi_volume_A3": 13.2}, "guest_to_neighbours_A": {"Cu": [2.52, 2.59, 2.6, 2.61, 2.62, 2.64, 2.65, 2.69, 2.74, 2.79, 2.82, 2.82, 3.05]}, "guest_Voronoi_volume_A3": 13.6, "largest_move_of_the_host_A": 0.09, "guest_Bader_charge_e": 0.64, "guest_Hirshfeld_moment_muB": 0.0, "segregation_energy_eV": -0.53}, "PBEsol": {"guest_Hirshfeld_moment_muB": 0.0}, "RPBE": {"guest_Hirshfeld_moment_muB": 0.0}}, {"form": "in place of Cu, 1.8 Å from the plane", "such_places_per_nm2": 4.18, "r²SCAN": {"site_without_the_guest": {"neighbours": "12 Cu at a mean 2.59 Å", "Voronoi_volume_A3": 12.4}, "guest_to_neighbours_A": {"Cu": [2.54, 2.54, 2.55, 2.55, 2.6, 2.61, 2.64, 2.66, 2.66, 2.7, 2.72, 2.74, 3.04]}, "guest_Voronoi_volume_A3": 12.8, "largest_move_of_the_host_A": 0.08, "guest_Bader_charge_e": 0.61, "guest_Hirshfeld_moment_muB": 0.0, "segregation_energy_eV": -0.47}}, {"form": "in place of Cu, 0.5 Å from the plane", "such_places_per_nm2": 4.18, "r²SCAN": {"site_without_the_guest": {"neighbours": "12 Cu at a mean 2.59 Å", "Voronoi_volume_A3": 12.3}, "guest_to_neighbours_A": {"Cu": [2.51, 2.52, 2.53, 2.59, 2.6, 2.63, 2.64, 2.64, 2.65, 2.66, 2.68, 2.78]}, "guest_Voronoi_volume_A3": 12.9, "largest_move_of_the_host_A": 0.12, "guest_Bader_charge_e": 0.59, "guest_Hirshfeld_moment_muB": 0.0, "segregation_energy_eV": -0.39}}, {"form": "in place of Cu, 3.0 Å from the plane", "such_places_per_nm2": 4.18, "r²SCAN": {"site_without_the_guest": {"neighbours": "12 Cu at a mean 2.55 Å", "Voronoi_volume_A3": 11.7}, "guest_to_neighbours_A": {"Cu": [2.5, 2.54, 2.55, 2.55, 2.58, 2.6, 2.61, 2.61, 2.61, 2.64, 2.64, 2.72]}, "guest_Voronoi_volume_A3": 12.3, "largest_move_of_the_host_A": 0.08, "guest_Bader_charge_e": 0.6, "guest_Hirshfeld_moment_muB": 0.0, "segregation_energy_eV": -0.36}}, {"form": "in place of Cu, 3.4 Å from the plane", "such_places_per_nm2": 4.18, "r²SCAN": {"site_without_the_guest": {"neighbours": "12 Cu at a mean 2.54 Å", "Voronoi_volume_A3": 11.6}, "guest_to_neighbours_A": {"Cu": [2.53, 2.56, 2.56, 2.56, 2.57, 2.58, 2.6, 2.61, 2.61, 2.62, 2.62, 2.63]}, "guest_Voronoi_volume_A3": 12.3, "largest_move_of_the_host_A": 0.12, "guest_Bader_charge_e": 0.61, "guest_Hirshfeld_moment_muB": 0.0, "segregation_energy_eV": -0.32}}, {"form": "in place of Cu, 3.5 Å from the plane", "such_places_per_nm2": 4.18, "r²SCAN": {"site_without_the_guest": {"neighbours": "12 Cu at a mean 2.54 Å", "Voronoi_volume_A3": 11.5}, "guest_to_neighbours_A": {"Cu": [2.51, 2.52, 2.54, 2.55, 2.57, 2.58, 2.59, 2.59, 2.59, 2.6, 2.6, 2.72]}, "guest_Voronoi_volume_A3": 12.1, "largest_move_of_the_host_A": 0.11, "guest_Bader_charge_e": 0.58, "guest_Hirshfeld_moment_muB": 0.0, "segregation_energy_eV": -0.26}}, {"form": "in place of Cu, 0.4 Å from the plane (the tightest site)", "such_places_per_nm2": 4.18, "r²SCAN": {"site_without_the_guest": {"neighbours": "10 Cu at a mean 2.47 Å", "Voronoi_volume_A3": 11.3}, "guest_to_neighbours_A": {"Cu": [2.4, 2.45, 2.46, 2.48, 2.51, 2.51, 2.54, 2.56, 2.61, 2.77]}, "guest_Voronoi_volume_A3": 12.3, "largest_move_of_the_host_A": 0.14, "guest_Bader_charge_e": 0.55, "guest_Hirshfeld_moment_muB": 0.0, "segregation_energy_eV": 0.37}}], "lowest_form": {"segregation_energy_eV": {"r²SCAN": -0.53, "PBEsol": -0.54, "RPBE": -0.34}, "agreement": "The methods agree on the sign. In r²SCAN, PBEsol and RPBE the boundary binds the guest. They span 0.20 eV, or 37% of the largest."}, "cohesion": {"method": "The cell is parted at the weakest cut that was found for the clean boundary (others may be as weak) by 13 Å of vacuum, with a dipole correction, and relaxed. The change in the work of separation is the guest's energy on the faces less that in its lowest form at the boundary (Rice and Wang's measure), so a positive one strengthens it and a negative one embrittles it. This is ideal brittle parting, with no plasticity, and it matters only as far as the guest gathers there. r²SCAN relaxed 4 of the potential's forms on the faces.", "lab_check": "This sort passed its lab check, of the sign of a guest's effect on cohesion in metals. Most of those measurements are loose, and the size of the change is unchecked.", "with_the_guest_in_its_lowest_form_on_or_just_under_either_face": {"form": "in place of Cu, 2.1 Å beneath the outermost plane of a face", "r²SCAN": {"site_without_the_guest": {"neighbours": "12 Cu at a mean 2.52 Å", "Voronoi_volume_A3": 11.3}, "guest_to_neighbours_A": {"Cu": [2.44, 2.53, 2.55, 2.57, 2.57, 2.58, 2.59, 2.59, 2.59, 2.59, 2.61, 2.62]}, "guest_Voronoi_volume_A3": 12.0, "largest_move_of_the_host_A": 0.15, "guest_Bader_charge_e": 0.62, "guest_Hirshfeld_moment_muB": 0.0, "change_in_work_function_eV": -0.08, "segregation_energy_eV": -0.48}, "PBEsol": {"guest_Hirshfeld_moment_muB": 0.0}, "RPBE": {"guest_Hirshfeld_moment_muB": 0.0}, "change_in_work_of_separation_eV_per_guest": {"r²SCAN": 0.05, "PBEsol": 0.07, "RPBE": -0.08}, "at_this_coverage": {"r²SCAN": {"J_m2": 0.01, "percent_of_the_clean_work": 0.3}}, "agreement": "The methods disagree on the sign. In RPBE it lowers the work of separation of the boundary. In PBEsol it raises the work of separation of the boundary. In r²SCAN the value is within 0.05 eV of zero. They span 0.15 eV, or 188% of the largest."}, "with_the_guest_left_where_that_cut_finds_it": {"form": "in place of Cu, 0.8 Å beneath the outermost plane of a face, though open to the vacuum", "r²SCAN": {"site_without_the_guest": {"neighbours": "9 Cu at a mean 2.51 Å"}, "guest_to_neighbours_A": {"Cu": [2.5, 2.53, 2.54, 2.54, 2.55, 2.55, 2.55, 2.55, 2.56]}, "largest_move_of_the_host_A": 0.09, "guest_Bader_charge_e": 0.53, "guest_Hirshfeld_moment_muB": 0.81, "change_in_work_function_eV": 0.09, "segregation_energy_eV": 0.48}, "PBEsol": {"guest_Hirshfeld_moment_muB": 0.0}, "RPBE": {"guest_Hirshfeld_moment_muB": 0.63}, "change_in_work_of_separation_eV_per_guest": {"r²SCAN": 1.01, "PBEsol": 1.05, "RPBE": 0.93}, "at_this_coverage": {"r²SCAN": {"J_m2": 0.17, "percent_of_the_clean_work": 6.1}}, "agreement": "The methods agree on the sign. In r²SCAN, PBEsol and RPBE it raises the work of this parting, which isn't the easiest. They span 0.12 eV, or 11% of the largest."}}, "structure": {"about": "The lowest form at the boundary, relaxed in r²SCAN, in Å, from the guest outwards. The boundary is normal to z.", "cell": [[8.258, -3.862, 0.0], [8.258, 7.724, 0.0], [0.0, 0.0, 24.392]], "atoms": "W 0.00 0.00 0.00; Cu -2.19 -1.21 0.33; Cu -2.24 1.28 0.22; Cu 2.00 0.97 -1.36; Cu -0.10 2.43 -0.96; Cu 1.64 0.91 1.83; Cu -0.14 -2.63 0.21; Cu 1.98 -1.49 -0.95; Cu 1.74 -1.50 1.40; Cu -0.34 2.33 1.39; Cu -0.10 -1.71 -2.20; Cu -0.06 0.73 -2.72; Cu -2.12 -0.31 -1.84; Cu -0.46 -1.64 2.54; Cu -0.46 0.76 3.22; Cu 2.00 2.67 0.32; Cu -2.52 -0.25 2.40; Cu -2.17 2.16 -2.21; Cu -2.16 -2.92 -1.34; Cu 1.98 -0.65 -3.28; Cu 1.59 -0.64 3.75; Cu 4.00 1.28 0.21; Cu 4.05 -1.16 0.32; Cu -2.53 2.22 2.59; Cu -2.55 -3.00 1.79; Cu -2.04 3.85 -0.06; Cu 3.69 -0.25 2.41; Cu 2.00 3.56 -1.87; Cu 4.07 -0.31 -1.87; Cu -4.22 0.95 -1.33; Cu -0.07 -4.17 -1.86; Cu -4.25 -1.49 -0.95; Cu -0.08 3.22 -3.29; Cu 1.99 1.85 -3.72; Cu 1.61 3.60 2.40; Cu 1.99 -3.14 -2.75; Cu -2.14 0.49 -4.19; Cu -2.14 -2.01 -3.71; Cu -0.08 -0.91 -4.66; Cu 1.60 -3.11 3.23; Cu -0.47 -4.12 2.40; Cu 1.62 1.87 4.18; Cu -4.49 -1.53 1.40; Cu -0.48 3.23 3.75; Cu -4.59 0.88 1.77; Cu 3.68 2.22 2.60; Cu -0.09 4.84 -1.36; Cu -0.07 -5.07 0.33; Cu -0.46 4.74 1.80; Cu 4.03 2.17 -2.23; Cu -0.48 -0.88 5.11; Cu -2.51 -2.00 4.15; Cu -2.53 0.53 4.68; Cu -4.21 -0.64 -3.28; Cu -0.07 1.56 -5.15; Cu -0.07 -3.37 -4.20; Cu 4.14 3.85 -0.06; Cu -0.46 -3.33 4.68; Cu 4.05 0.49 -4.20; Cu -0.46 1.59 5.62; Cu 3.68 -2.01 4.14; Cu -4.21 1.84 -3.71; Cu -4.20 -3.13 -2.76; Cu -2.15 2.95 -4.66; Cu -4.61 -0.63 3.74; Cu -2.14 -4.50 -3.28; Cu 3.66 0.53 4.69; Cu 1.99 -2.30 -5.15; Cu 1.99 0.19 -5.65; Cu -6.18 -0.03 -0.07; Cu 1.61 -2.27 5.62; Cu 1.59 0.22 6.11; Cu 1.99 4.35 -4.21; Cu -2.54 -4.50 3.76; Cu -4.59 -3.10 3.25; Cu -2.54 2.98 5.12; Cu 5.86 2.33 1.40; Cu -2.13 -1.18 -6.10; Cu 6.09 2.37 -0.95; Cu 1.60 4.39 4.69; Cu 5.74 0.76 3.25; Cu 6.12 0.73 -2.76; Cu -0.08 5.71 -3.73; Cu 4.05 2.96 -4.67; Cu -6.34 -2.61 0.21; Cu -6.30 -1.71 -2.23; Cu 1.99 2.68 -6.10; Cu -0.08 4.05 -5.66; Cu 3.66 2.99 5.13; Cu -4.20 -2.30 -5.15; Cu -2.14 1.31 -6.57; Cu -4.20 0.20 -5.65; Cu -0.08 -2.55 -6.57; Cu -2.14 -3.66 -5.65; Cu -0.06 -0.08 -7.08; Cu -2.53 -1.16 6.55; Cu 1.60 2.71 6.56; Cu -6.67 -1.65 2.58; Cu -0.47 4.08 6.11; Cu 4.06 -1.18 -6.09; Cu -0.47 -2.52 7.05; Cu -2.53 -3.64 6.11; Cu -0.46 -0.06 7.54; Cu 3.67 -1.16 6.55; Cu -4.59 -2.27 5.63; Cu -2.53 1.34 7.05; Cu -4.59 0.22 6.10; Cu 4.05 1.31 -6.58; Cu -6.27 -0.90 -4.67; Cu -0.07 2.37 -7.52; Cu -0.07 -5.04 -6.10; Cu 1.99 -1.49 -7.52; Cu 3.66 1.34 7.06; Cu 6.12 1.56 -5.15; Cu 5.73 1.59 5.63; Cu -0.46 -5.02 6.55; Cu 1.60 -1.45 8.00; Cu -2.13 3.78 -7.08; Cu 1.98 1.04 -8.05; Cu -0.47 2.41 8.00; Cu -6.67 -0.88 5.12; Cu 1.60 -3.92 7.53; Cu 1.59 1.06 8.49; Cu -2.11 -0.33 -8.46; Cu -4.20 -1.49 -7.52; Cu -2.15 -2.82 -8.05; Cu 4.07 3.78 -7.09; Cu 7.80 1.86 4.16; Cu -0.07 -1.73 -8.96; Cu -4.21 1.04 -8.05; Cu 3.67 3.81 7.54; Cu -2.53 -0.31 8.92; Cu -2.53 -2.80 8.49; Cu -4.59 -1.45 8.00; Cu 2.02 3.53 -8.46; Cu 4.08 -0.33 -8.46; Cu -0.08 4.90 -8.05; Cu -0.05 -4.19 -8.46; Cu -6.27 -2.55 -6.58; Cu -6.25 -0.08 -7.09; Cu -2.13 2.13 -8.96; Cu 5.73 -0.05 7.54; Cu -0.47 -1.69 9.45; Cu 3.67 -0.32 8.92; Cu -0.07 0.68 -9.63; Cu -4.60 1.06 8.49; Cu 1.60 3.55 8.92; Cu -0.47 4.92 8.49; Cu -0.46 -4.18 8.92; Cu 6.12 2.37 -7.52; Cu 1.99 -0.71 -9.80; Cu -2.54 2.18 9.45; Cu -0.45 0.75 9.99; Cu -6.66 -2.52 7.06; Cu 4.06 2.13 -8.97; Cu 5.73 2.41 8.00; Cu -0.07 3.15 -9.80; Cu 2.00 -3.19 -9.63; Cu 3.66 2.18 9.45; Cu 1.58 -0.64 10.33; Cu 1.62 -3.11 9.98; Cu -4.20 -0.71 -9.80; Cu -2.13 -1.85 -10.42; Cu 1.99 2.01 -10.42; Cu -0.48 3.22 10.33; Cu -4.20 -3.19 -9.63; Cu -2.13 -4.57 -9.80; Cu -2.27 0.55 -10.80; Cu -6.26 -1.73 -8.97; Cu 1.60 1.95 10.87; Cu -0.20 -3.31 -10.80; Cu -2.53 -1.91 10.87; Cu 4.06 -1.85 -10.42; Cu -4.61 -0.64 10.33; Cu -4.58 -3.11 9.98; Cu 6.13 0.68 -9.63; Cu 3.92 0.55 -10.80; Cu -2.53 0.53 11.25; Cu 5.74 0.75 9.98; Cu -2.55 -4.51 10.33; Cu 3.66 -1.91 10.87; Cu -6.67 -1.68 9.45; Cu -0.46 -3.33 11.25; Cu 1.86 4.41 -10.80; Cu 3.66 0.53 11.25; Cu -0.07 -5.72 -10.42; Cu 1.56 0.22 -11.87; Cu -0.42 1.64 -11.99; Cu -0.58 -0.93 12.12; Cu 1.60 4.39 11.25; Cu 1.64 -2.22 -11.99; Cu -0.50 4.08 -11.87; Cu -2.57 -3.64 -11.87; Cu -4.63 0.22 -11.87; Cu -2.64 2.93 12.12; Cu 3.55 2.93 12.12; Cu -4.55 -2.22 -11.99; Cu 5.77 1.64 -11.99; Cu 7.79 1.95 10.87; Cu -6.77 -0.93 12.12"}, "run_times": ["relaxations with the learned potential PET-MAD, which propose the guest's sites, 3 runs (108 to 200 atoms): 102 to 207 s each on 16 vCPUs (AMD EPYC, Intel Xeon).", "r²SCAN relaxation, 4 runs (108 to 109 atoms): 95 to 440 s each on 8 vCPUs (AMD EPYC).", "r²SCAN single point, with a search for lower electronic states, in the DFT code (108 atoms): 354 s on 16 vCPUs (AMD EPYC).", "r²SCAN single point, with a search for lower electronic states, in the DFT code, 3 runs (108 to 200 atoms): 29 to 103 s each on one H200.", "PBEsol stresses of the perfect crystal, for its lattice, in the DFT code (1 atoms): 4 s on 16 vCPUs (AMD EPYC).", "PBEsol single point, with a search for lower electronic states, in the DFT code, 2 runs (108 atoms): 319 to 546 s each on 8 vCPUs (AMD EPYC, Intel Xeon).", "RPBE stresses of the perfect crystal, for its lattice, in the DFT code (1 atoms): 5 s on 16 vCPUs (AMD EPYC).", "RPBE single point, with a search for lower electronic states, in the DFT code, 2 runs (108 atoms): 466 to 915 s each on 8 vCPUs (AMD EPYC).", "r²SCAN relaxation, 10 runs (200 atoms): 145 to 761 s each on 16 vCPUs (AMD EPYC, AMD EPYC 9755, Intel Xeon).", "r²SCAN single point, with a search for lower electronic states, in the DFT code, 9 runs (200 atoms): 46 to 79 s each on one H100.", "PBEsol single point, with a search for lower electronic states, in the DFT code, 3 runs (200 atoms): 35 to 47 s each on one H100.", "PBEsol single point, with a search for lower electronic states, in the DFT code, 2 runs (200 atoms): 28 to 39 s each on one H200.", "RPBE single point, with a search for lower electronic states, in the DFT code, 3 runs (200 atoms): 43 to 77 s each on one H100.", "RPBE single point, with a search for lower electronic states, in the DFT code, 2 runs (200 atoms): 29 to 41 s each on one H200.", "r²SCAN relaxation, 5 runs (200 atoms): 16 to 34 s each on one H100."]}